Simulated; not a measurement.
{"property": "segregation of a dopant, solute or vacancy to a planar fault", "host": "W", "host_structure": "bcc", "fault": "coherent twin boundary on (1 1 2)", "guest": "interstitial N", "series": ["Interstitials at the coherent twin boundary on (1 1 2) in bcc W"], "definition": "A segregation energy is that of the cell with the guest at a site, less that with it at the reference, 6.5 Å from the fault's middle. A negative one means that the fault binds the guest. The crystal is mirrored across the boundary.", "method": "r²SCAN, with plane waves and PAW, in a fixed periodic cell of 168 sites, in which the faults lie 18 Å apart and the guest 9.0 Å from its images. The learned potential PET-MAD, which knows no charge, relaxed 20 starts, in the empty spheres near the fault and far from it. r²SCAN relaxed every atom from 4 starts, among them the potential's lowest forms, keeping each start's symmetry, with each grain's centre held sideways. The plane waves faded out smoothly about a cutoff of 510 eV, with Gaussian smearing of 0.2 eV, and energies are taken to zero width. It was relaxed on 4×4×1 k-points, and its energy is on 7×7×2. The DFT code's search for lower electronic states ran on each final structure, on the coarser mesh, and included magnetic ones. PBEsol and RPBE repeated the main sites as single points on r²SCAN's structures, at 480 and 480 eV. The structures were scaled by 0.995 for PBEsol and 1.009 for RPBE, which brings the pure host to that functional's own volume. There is no spin–orbit coupling, and no vibration or temperature. Neighbours are listed out to 3.35 Å, or to 1.22 times the nearest one's distance if that is more.", "known_errors": "These segregation energies haven't been checked against measurements. Wider or longer cells, or denser k-meshes, moved the energies of ten substitutional solutes in nonmagnetic elemental metals by 0.005 eV (5%) on average, and at most by 0.02. Larger cells weren't tried in compounds. A search with three times the starts and no symmetry changed one of 13 cases drawn at random, none of them an interstitial, by over 0.01 eV. That was Ni in TiN, by 0.06, which can leave its site in several directions. A metal's expansion is an estimate, corrected by the finer mesh's stress and a guessed stiffness, and can differ by 0.05 Å from its relaxed structure's.", "doubts": ["This cell is narrow for an interstitial's strain in a bcc metal, and no wider one was tried.", "Some of these results are doubtful; see the notes after them."], "segregation_energy_on_the_lowest_site_found_in_the_fault's_own_layers_eV": {"r2SCAN": -1.688, "PBEsol": -1.676, "RPBE": -1.561}, "sites": [{"height_ang": 0.0, "segregation_energy_eV": {"r2SCAN": -1.688, "PBEsol": -1.676, "RPBE": -1.561}, "r2SCAN": {"neighbours_ang": "2 W at 2.022, 2 W at 2.080, 2 W at 2.230", "bader_charge_e": -1.66, "segregation_on_the_coarser_mesh_eV": -1.671}}, {"height_ang": -1.31, "segregation_energy_eV": {"r2SCAN": -0.731}, "r2SCAN": {"neighbours_ang": "1 W at 1.939, 1 W at 1.946, 1 W at 2.171, 2 W at 2.201, 1 W at 2.230", "bader_charge_e": -1.66, "segregation_on_the_coarser_mesh_eV": -0.742}}, {"height_ang": -3.29, "r2SCAN": {"neighbours_ang": "2 W at 1.919, 1 W at 2.190, 1 W at 2.199, 1 W at 2.211, 1 W at 2.225", "bader_charge_e": -1.65, "segregation_on_the_coarser_mesh_eV": -0.033}}, {"height_ang": -6.52, "role": "the reference", "stands_at_eV": 0.0, "r2SCAN": {"neighbours_ang": "2 W at 1.930, 1 W at 2.198, 3 W at 2.206", "bader_charge_e": -1.66}}], "relaxation_volume_at_the_reference_from_the_cell's_pressure_r2SCAN_ang3": 7.3, "clean_fault_r2SCAN": {"energy_mJ_per_m2": 827, "expansion_along_the_normal_ang": 0.09, "volume_for_each_site_ang3": 16.0}, "perfect_crystal_r2SCAN": {"space_group": "Im-3m (229)", "unstrained_cell_to_which_the_indices_refer": {"a_ang": 3.169, "b_ang": 3.169, "c_ang": 3.169, "alpha": 90.0, "beta": 90.0, "gamma": 90.0}, "bulk_modulus_at_fixed_shape_and_sites_GPa": 319}, "structures_r2SCAN": {"about": "The atoms are those nearest the guest, in Å from it, with z along the fault's normal.", "cell_ang": [[0.0, -8.963, 0.0], [8.233, 4.482, 0.0], [0.0, 0.0, 36.425]], "at_a_height_of_0.0_ang": ["N 0.000 0.000 0.000", "W -1.373 0.000 -1.485", "W -1.373 0.000 1.485", "W 1.531 0.000 -1.408", "W 1.531 0.000 1.408", "W -0.276 -2.213 0.000", "W -0.276 2.213 0.000", "W 2.474 -2.262 0.000", "W 2.474 2.262 0.000", "W 0.577 -2.245 -2.656", "W 0.577 -2.245 2.656", "W 0.577 2.245 -2.656", "W 0.577 2.245 2.656", "W -3.056 2.240 0.000", "W -3.056 -2.240 0.000", "W -0.341 0.000 -3.946", "W -0.341 0.000 3.946", "W -2.173 2.246 -2.656", "W -2.173 2.246 2.656", "W -2.173 -2.246 -2.656", "W -2.173 -2.246 2.656", "W -4.031 0.000 -1.382", "W -4.031 0.000 1.382", "W 2.409 0.000 -3.964", "W 2.409 0.000 3.964", "W 3.322 -2.238 -2.644", "W 3.322 -2.238 2.644", "W 3.322 2.238 -2.644", "W 3.322 2.238 2.644", "W -1.239 -4.482 -1.358"], "at_the_reference": ["N 0.000 0.000 0.000", "W -1.129 0.000 -1.565", "W 1.115 0.000 1.576", "W 1.784 0.000 -1.283", "W -1.795 0.000 1.280", "W -0.005 -2.207 0.000", "W -0.005 2.207 0.000", "W 2.748 -2.243 0.016", "W 2.748 2.243 0.016", "W -0.881 -2.244 2.607", "W -0.881 2.244 2.607", "W 0.865 -2.243 -2.618", "W 0.865 2.243 -2.618", "W -2.757 2.244 -0.018", "W -2.757 -2.244 -0.018", "W 3.719 0.000 1.317", "W 1.877 -2.270 2.626", "W 1.877 2.270 2.626", "W -0.045 0.000 -3.951", "W 0.039 0.000 3.955", "W -1.891 2.267 -2.637", "W -1.891 -2.267 -2.637", "W -3.735 0.000 -1.319", "W -2.698 0.000 3.892", "W 2.695 0.000 -3.900", "W 0.918 4.482 1.294", "W -0.931 -4.482 -1.297", "W 2.835 0.000 3.964", "W -2.839 0.000 -3.962", "W 3.599 -2.232 -2.605"]}, "notes_on_the_results": {"doubts": ["Octahedral voids that are alike in the perfect crystal probably differ in this cell by their direction. For N and O in Mo, two such voids far from the twin differ by 0.04 eV in r²SCAN, which is 3% of the main value but can exceed a lesser site's whole energy."]}, "run_times": ["r²SCAN relaxation of the perfect crystal, in the DFT code (1 atoms): 11 s on 8 vCPUs (AMD EPYC).", "a search of a boundary's structures on the learned potential PET-MAD (28 atoms): 39 s on 16 vCPUs (Intel Xeon).", "r²SCAN relaxation of a fault, with single points of it and of the perfect crystal, in the DFT code (28 atoms): 978 s on 16 vCPUs (AMD EPYC).", "a search of a guest's sites and forms on the learned potential PET-MAD (168 atoms): 56 s on 16 vCPUs (AMD EPYC).", "r²SCAN runs of the wide cell without a guest, in the DFT code, 2 runs (168 atoms): 378 to 742 s each on 16 vCPUs (AMD EPYC, Intel Xeon).", "r²SCAN relaxation and single point of a guest at one site, in the DFT code, 4 runs (169 atoms): 106 to 124 s each on one H100.", "PBEsol search for the perfect crystal's volume, in the DFT code (1 atoms): 5 s on 8 vCPUs (AMD EPYC).", "PBEsol single points on r²SCAN's structures, in the DFT code, 2 runs (169 atoms): 39 to 52 s each on one H100.", "RPBE search for the perfect crystal's volume, in the DFT code (1 atoms): 5 s on 8 vCPUs (AMD EPYC).", "RPBE single points on r²SCAN's structures, in the DFT code, 2 runs (169 atoms): 41 to 56 s each on one H100."]}